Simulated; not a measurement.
{"formula": "LiGdSi2", "space_group": "Pnma", "property": "orbital make-up of the electronic states", "method": {"name": "r²SCAN, with Löwdin's projections of the states", "program": "our DFT code", "known_error": "In our tests on 61 crystals, our DFT code and VASP agreed within 0.05 eV on a centre and 1 point on a share nine times in ten, but another choice of orbitals often changes a share by 10 to 60% of itself, and typically moves a centre by 0.1 eV, or by 0.3 for an early metal's d and 0.7 for a metal's p."}, "notes": ["Our DFT code projects the states on free atoms' orbitals, made orthogonal by Löwdin's method, and our own script averages over energy, so counts and shares are approximate.", "A shell's centre is the mean energy of the middle 80% of its filled states, over all its element's atoms, and its marks are the means around their 10% and 90% points. Its count includes its share of the bonds, so a formally empty shell has one too.", "r²SCAN puts Gd's filled 4f states about 3 eV too high, and its empty ones too low.", "Energies are from the Fermi level, and states are counted down to −12 eV, or −17 for Gd 5d and Si 3p. A shell may have gaps between its marks, so its centre is a mean and needn't be a level. Weight in a distant band can pull a mark far out, and the centre too.", "Densities of states are of both spins, and are converged to about 5%, except beside narrow peaks and in dips. Those at the Fermi level are averaged over about 0.1 eV, so beside a steep edge they take in its tail.", "The rest of the states lies in shells that aren't named, such as most elements' outer s, or in no orbital, as between the atoms. Most metals' empty p shells aren't projected on, so their neighbours' counts and shares take in part of that weight.", "The d shell of Gd is wide enough to take in part of the neighbours' states, so its weight in the filled states and at the Fermi level can be too high.", "These states are calculated without spin–orbit coupling, which would split Gd 4f.", "The remaining notes are on the crystal's structure and ground state.", "r²SCAN can choose the wrong magnetic order in a metal."], "caution": "The crystal's structure or ground state is in some doubt; see the notes after the results.", "structure": {"cell": {"a": 7.708, "b": 3.794, "c": 10.316}, "sites": [["Li", "4c", 0.0086, 0.25, 0.1079], ["Gd", "4c", 0.3626, 0.25, 0.8639], ["Si", "4c", 0.2658, 0.25, 0.5687], ["Si", "4c", 0.3417, 0.25, 0.179]], "relaxed_in": "r²SCAN", "starting_structure": "a guess, made by putting other elements into another crystal's structure, and relaxing or resizing it with learned potentials"}, "values": {"filled_shells": {"Gd 5d": {"electrons_per_atom": 2.3, "centre_eV": -2.71, "lower_mark_eV": -7.7, "upper_mark_eV": -0.6}, "Gd 4f": {"electrons_per_atom": 7.0, "centre_eV": -5.56, "lower_mark_eV": -5.6, "upper_mark_eV": -5.5}, "Si 3p": {"electrons_per_atom": 3.1, "centre_eV": -3.3, "lower_mark_eV": -7.2, "upper_mark_eV": -1.3}}, "states_at_the_fermi_level_per_eV_per_atom": 0.29, "mean_states_per_eV_per_atom_in_ranges_from_the_fermi_level": {"−1.5 to 0 eV": 0.26, "−0.3 to 0 eV": 0.21, "0 to 0.3 eV": 0.32, "0 to 1.5 eV": 0.77}, "shares_at_the_fermi_level_percent": {"Gd 5d": 51, "Si 3p": 34, "Gd 4f": 3, "the rest": 12}, "states_at_the_fermi_level_per_eV_per_atom_of_its_element": {"Gd 5d": 0.59, "Gd 4f": 0.034, "Si 3p": 0.2}}, "ground_state": {"method": "r²SCAN", "program": "our DFT code", "energy_above_hull_meV_per_atom": 0, "magnetic_order": "ferromagnetic", "kind_of_order_is_decided_in_this_method": false}, "notes_on_the_results": {"notes": ["Within 1.5 eV of the Fermi level the density of states, per eV and atom and averaged over about 0.1 eV, is highest (4.43) at the upper end of that range. Within 1.5 eV of the Fermi level it is lowest (0.18) at −0.60 eV.", "The remaining notes are on the crystal's structure and ground state.", "The magnetic order is undecided, since the lowest states are too close to rank with confidence."]}, "run_times": {"this_property": ["Our DFT code, r²SCAN single point with density of states (16 atoms, 180 k-points, 1,071-point k-mesh for the density of states, spin-polarised): 1.8 min on 16 vCPUs (Intel Xeon)."]}}